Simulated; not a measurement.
{"formula": "Tl3CmS3", "space_group": "P2_1/m", "property": "magnetic ground state among collinear orders", "method": {"name": "r²SCAN+rVV10", "program": "dft", "known_error": "On compounds of Ce, Yb and the actinides in our tests, it told rightly whether a magnet has a net moment or is an antiferromagnet in 29 of 41, and gave moments to 30 of 43 that have no magnetic order."}, "notes": ["The moments are spins alone, and a site's is that within a sphere whose radius is about 0.4 of its atom's shortest bond.", "The values with spin–orbit coupling rest on a further run, with no atom moved and the spins started along c. All the others leave it out.", "Nearly all the compounds of Cm from which the hull is built are copies of like elements' compounds, so a missing competing phase is likelier than usual.", "The gap in r²SCAN+rVV10 is typically 20 to 30% too narrow, by our tests.", "With spin–orbit coupling a gap in r²SCAN+rVV10 is usually too narrow, so it needn't be nearer the real one than the gap without."], "caution": "Some of these results are doubtful; see the notes after them.", "structure": {"cell": {"a": 8.581, "b": 4.082, "c": 11.753, "beta": 96.96}, "sites": [["Tl", "2e", 0.1058, 0.25, 0.3524], ["Tl", "2e", 0.1785, 0.25, 0.8552], ["Tl", "2e", 0.665, 0.25, 0.8834], ["Cm", "2e", 0.6124, 0.25, 0.3825], ["S", "2e", 0.1665, 0.25, 0.6033], ["S", "2e", 0.5794, 0.25, 0.146], ["S", "2e", 0.6119, 0.25, 0.6202]], "relaxed_in": "r²SCAN+rVV10", "starting_structure": "a guess, made by putting other elements into another crystal's structure, with its cell estimated from like compounds, by learned potentials and a fit to DFT's volumes"}, "values": {"magnetic_order": "antiferromagnetic", "kind_of_order_is_decided_in_this_method": true, "net_moment_μB_per_formula_unit": 0.0, "site_moments_μB": {"Cm": [6.66, -6.66]}, "with_spin_orbit": {"sizes_of_spin_moments_μB": {"Cm": 6.48}}, "without_it_on_the_same_k_points": {"sizes_of_spin_moments_μB": {"Cm": 6.66}}, "list_of_orders": [{"order": "the ground state's order (spins opposed in all of the Cm–Cm pairs at 4.08 Å, half at 4.10 Å, half at 7.19 Å and half at 9.19 Å)", "energy_meV_per_magnetic_atom": -11.2}, {"order": "spins opposed in none of the Cm–Cm pairs at 4.08 Å, all at 4.10 Å, none at 7.19 Å and all at 9.19 Å", "energy_meV_per_magnetic_atom": -10.3}, {"order": "spins opposed in none of the Cm–Cm pairs at 4.08 Å, all at 4.10 Å, all at 7.19 Å and all at 9.19 Å", "energy_meV_per_magnetic_atom": -10.1}, {"order": "spins opposed in none of the Cm–Cm pairs at 4.08 Å, all at 4.10 Å, all at 7.19 Å and none at 9.19 Å", "energy_meV_per_magnetic_atom": -10.0}, {"order": "parallel spins", "energy_meV_per_magnetic_atom": 0}]}, "ground_state": {"method": "r²SCAN+rVV10", "program": "dft", "energy_above_hull_meV_per_atom": 0}, "notes_on_the_results": {"notes": ["By their coarse meshes of k-points, the list's energies can be several meV off.", "Spins are opposed in all of the Cm–Cm pairs at 4.08 Å and in half at 4.10 Å. The spins form alternating (012) layers, 3.3 Å apart.", "This is the lowest state found from nine collinear starts. The list's distances and energies, per Cm, are from rougher runs with fewer k-points, on the structure relaxed from parallel spins. With the two compared states relaxed and with the full k-points, this state lies 11.4 meV per Cm below parallel spins. The list leaves out further states, from −9.8 up.", "By our own fit to the orders' energies, the couplings compete. So a non-collinear order, which this search leaves out, may be lower.", "The ground state's band edges weren't searched for again with spin–orbit coupling, so its gap with that may be too wide."]}}